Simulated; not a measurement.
{"material": "amorphous Si₅₅Ta₂₅Sc₂₀ oxynitride with 29% N", "family": "silicate, aluminate and oxynitride glasses", "design": {"Al": 0, "Mg": 0, "Sr": 0, "La": 0, "Y": 0, "Sc": 20, "Ta": 25, "Ti": 0, "nitrogen": 29}, "nominal_atomic_percent": {"Si": 19.87, "Ta": 9.03, "Sc": 7.22, "O": 45.35, "N": 18.52}, "method": "One small cell of this glass, which a learned potential quenched from the melt. r²SCAN in the DFT code relaxed the atoms without spin, in a cell whose volume the potential had set, and HSE06 was run on the result. A gap lies between a cell's highest filled and lowest empty levels at Γ, so tail and defect states count. The formation energy is from the elements' crystals and O₂ and N₂ molecules, with no correction. The quench is many orders of magnitude faster than any real melt's, and the glass has no hydrogen or pores, so a deposited film may be denser or lighter. This composition may crystallise, unmix or lose nitrogen when it is really melted.", "check_against_measurements": "None of these values has been checked against measurements.", "atoms_in_the_cell": {"N": 15, "O": 36, "Sc": 6, "Si": 16, "Ta": 7}, "shows_crystalline_order": false, "formation_energy_ev_per_atom": -2.445, "r2scan_gap_ev": 2.707, "hse06_gap_ev": 3.57, "relaxation": {"converged": true, "steps": 12, "energy_change_ev": -0.335, "largest_force_left_ev_per_angstrom": 0.046}, "structure_from_the_learned_potential": {"cubic_cell_side_angstrom": 10.244, "positions_angstrom": {"N": [[0.958, 1.995, 6.779], [5.386, 1.507, 1.902], [1.29, 2.665, 9.308], [5.285, 8.754, 6.525], [1.492, 7.846, 0.414], [2.376, 0.141, 4.954], [4.745, 4.737, 2.894], [0.487, 7.03, 5.679], [9.902, 5.569, 9.391], [6.316, 9.222, 1.228], [1.314, 4.852, 7.271], [3.495, 3.056, 7.535], [3.992, 9.516, 3.01], [9.305, 7.521, 7.78], [8.2, 8.754, 5.757]], "O": [[1.128, 7.986, 3.257], [2.175, 5.554, 4.057], [8.499, 2.032, 9.201], [5.414, 1.88, 8.976], [3.842, 3.402, 0.099], [6.545, 6.641, 2.024], [5.541, 6.812, 4.453], [7.316, 4.89, 3.754], [4.204, 9.236, 9.617], [8.599, 7.757, 0.662], [6.405, 6.327, 6.775], [0.309, 9.734, 6.599], [6.239, 7.404, 9.289], [5.861, 3.666, 6.308], [4.753, 1.227, 5.955], [9.174, 3.069, 3.641], [3.356, 7.798, 5.378], [6.579, 9.86, 8.88], [8.841, 0.554, 4.104], [8.166, 8.448, 3.098], [3.537, 3.403, 4.853], [2.189, 0.481, 0.726], [2.113, 7.676, 8.115], [0.587, 1.25, 2.501], [10.146, 3.396, 1.169], [4.044, 5.889, 6.645], [9.86, 5.675, 3.437], [2.557, 3.417, 2.353], [8.31, 1.323, 1.665], [0.259, 9.63, 9.24], [6.819, 3.548, 0.689], [9.037, 4.699, 5.733], [7.932, 4.608, 8.0], [5.439, 4.575, 8.674], [2.645, 0.045, 7.718], [6.282, 9.984, 3.948]], "Sc": [[4.757, 0.24, 7.845], [7.035, 1.244, 0.147], [8.732, 3.879, 10.047], [10.1, 1.206, 8.432], [1.864, 9.77, 2.85], [7.132, 8.171, 7.543]], "Si": [[7.429, 7.97, 1.764], [5.45, 10.144, 2.452], [4.987, 7.099, 5.978], [4.425, 2.859, 6.084], [7.874, 9.513, 4.3], [0.84, 6.605, 3.99], [5.764, 8.783, 9.895], [9.257, 1.605, 2.922], [8.863, 4.565, 4.122], [6.043, 5.792, 3.322], [4.524, 3.246, 8.861], [6.412, 4.791, 7.397], [9.737, 8.352, 6.312], [3.185, 4.341, 3.568], [1.76, 3.173, 7.7], [1.618, 0.49, 6.406]], "Ta": [[10.048, 7.451, 9.759], [2.168, 9.257, 9.628], [2.254, 6.559, 6.696], [1.474, 2.448, 0.988], [4.132, 9.636, 4.948], [9.659, 5.537, 7.384], [5.171, 3.309, 1.506]]}}, "structure_relaxed_by_dft": {"cubic_cell_side_angstrom": 10.244, "positions_angstrom": {"N": [[0.946, 1.967, 6.772], [5.369, 1.494, 1.86], [1.249, 2.587, 9.29], [5.304, 8.757, 6.535], [1.537, 7.953, 0.458], [2.257, 0.11, 4.873], [4.793, 4.718, 2.898], [0.52, 7.024, 5.679], [9.886, 5.597, 9.428], [6.313, 9.2, 1.248], [1.292, 4.828, 7.314], [3.468, 3.033, 7.541], [3.996, 9.56, 3.039], [9.299, 7.502, 7.788], [8.215, 8.75, 5.737]], "O": [[1.111, 7.966, 3.237], [2.203, 5.557, 4.035], [8.506, 2.093, 9.243], [5.413, 1.873, 8.972], [3.768, 3.371, 0.08], [6.621, 6.611, 2.034], [5.518, 6.823, 4.439], [7.334, 4.892, 3.805], [4.229, 9.246, 9.58], [8.645, 7.805, 0.642], [6.381, 6.303, 6.762], [0.291, 9.724, 6.634], [6.276, 7.408, 9.323], [5.825, 3.66, 6.319], [4.694, 1.226, 5.925], [9.172, 3.053, 3.645], [3.351, 7.821, 5.406], [6.614, 9.866, 8.893], [8.966, 0.506, 4.071], [8.22, 8.432, 3.079], [3.518, 3.408, 4.857], [2.266, 0.512, 0.769], [1.948, 7.612, 8.168], [0.581, 1.282, 2.386], [10.227, 3.496, 1.187], [4.008, 5.915, 6.643], [9.877, 5.647, 3.453], [2.663, 3.398, 2.352], [8.284, 1.359, 1.674], [0.278, 9.647, 9.23], [6.766, 3.555, 0.698], [9.049, 4.692, 5.755], [7.895, 4.615, 8.032], [5.407, 4.557, 8.692], [2.685, 10.237, 7.626], [6.381, 10.034, 3.905]], "Sc": [[4.794, 0.202, 7.819], [7.033, 1.283, 0.151], [8.739, 3.898, 10.105], [10.055, 1.197, 8.388], [1.856, 9.734, 2.752], [7.072, 8.159, 7.513]], "Si": [[7.464, 7.967, 1.749], [5.487, 10.152, 2.485], [4.943, 7.126, 5.96], [4.396, 2.855, 6.091], [7.933, 9.508, 4.269], [0.853, 6.59, 3.988], [5.778, 8.787, 9.895], [9.272, 1.609, 2.908], [8.878, 4.549, 4.161], [6.076, 5.79, 3.339], [4.507, 3.218, 8.861], [6.373, 4.791, 7.409], [9.737, 8.334, 6.319], [3.227, 4.358, 3.568], [1.737, 3.15, 7.707], [1.598, 0.458, 6.391]], "Ta": [[10.102, 7.48, 9.742], [2.171, 9.345, 9.674], [2.205, 6.513, 6.748], [1.511, 2.501, 0.977], [4.002, 9.655, 4.954], [9.608, 5.532, 7.427], [5.115, 3.298, 1.504]]}}, "run_times": ["a learned potential's quench at 7 K/ps in LAMMPS, 4 melts to a run, 4 runs (399 to 401 atoms): 3,858 to 4,251 s each on 4 vCPUs (AMD EPYC).", "a learned potential's quench of 6 small cells in LAMMPS (80 atoms): 247 s on 4 vCPUs (AMD EPYC).", "r²SCAN relaxation, 6 runs (80 to 81 atoms): 57 to 161 s each on 16 vCPUs (AMD EPYC).", "r²SCAN single point, 6 runs (80 to 81 atoms): 6 to 12 s each on 16 vCPUs (AMD EPYC).", "HSE06 single point, 6 runs (80 to 81 atoms): 14 to 24 s each on 16 vCPUs (AMD EPYC)."]}